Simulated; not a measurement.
{"material": "I4/mcm Ta₅Si₃(211) on Pnma BaBr₂(100)", "family": "metals on semiconductors and insulators", "design": {"substrate": "BaBr2", "film": "Ta5Si3", "fit": 1}, "method": "One abrupt interface between two stoichiometric slabs in vacuum, at 0 K, with the film strained to the substrate. Indices are on the axes of each space group's standard setting. Each crystal was relaxed beforehand in r²SCAN+rVV10 in VASP. The learned potential PET-MAD ranked its faces and endings, and with D3 chose the arrangement, and but for magnetic metals and some other magnets set the film's thinning and inner displacements and each slab's far face, which DFT holds as they are. r²SCAN+rVV10 in our DFT code (PAW, 480 eV, dipole correction) relaxed up to 6 Å on each side of the interface, and the same atoms of each slab alone, for up to three pairs of endings. The values are those of the pair with the highest work of separation less the cost of its two cuts, which is the potential's less what the bare slabs gain in DFT. Band edges are those of the unstrained bulk crystals in HSE06, plus any spin–orbit shift from r²SCAN in VASP, lined up by the atoms' potentials in each slab's middle, and followed to the interface along any field there.", "check_against_measurements": {"summary": "The barriers were compared with published measurements on 249 pairs, whatever face was measured and with a pair's two barriers related by its measured gap, and were 0.45 eV off for electrons and 0.53 for holes (root mean square), with the largest misses on wide gaps. Their differences between two substrates under one metal beat predicting none, though for electrons only narrowly without the gaps of over 5 eV, but those between two metals on one substrate didn't: they were 0.44 eV off against 0.38, though 70% of those measured at 0.2 eV or more had the right sign. The works were compared with those of 62 pairs, mostly from liquid drops on ceramics or glass and then raised by 28% (the median by which the solid metals' calculated surface energies exceed their liquids' measured surface tensions), and were 0.76 J/m² too high on average, most of all on nitrides, SiC and diamond, and their differences were worse than predicting none (1.04 against 0.54 J/m²). The dipole is unchecked. Where two metals' barriers were calculated to differ by 0.65 eV or more, the measured difference was typically a third of that, so a ranking of metals is the calculation's, and may not hold in real contacts. The 25 electron barriers that were calculated at 0.6 eV or less, with 1.5 eV or more for holes, were 0.5 eV too low on average. About a fifth of the library was added after this comparison: most of its magnets, ordered alloys and semimetals, every crystal of over 24 atoms, and those with Pr, Nd or a noble gas. Eleven electron barriers with those metals, seven of them Cr's, were then 0.77 eV off, or 0.43 without Cr on BN, which was 2.2 eV too low. Three more were stopped unfinished.", "properties": {"electron barrier": {"bar": "missed, with an error in a change of substrate of 0.63 eV, against a bar of 0.40 and 1.31 for predicting no change", "least_change_taken_as_resolved": "0.65 eV"}, "hole barrier": {"bar": "missed, with an error in a change of substrate of 0.80 eV, against a bar of 0.40 and 1.71 for predicting no change", "least_change_taken_as_resolved": "0.8 eV"}}, "failed": {"a barrier's change between two metals on one substrate": "an error of 0.44 eV, against a bar of 0.40 and 0.38 for predicting no change", "work of separation": "an error in a change of 1.04 J/m², against a bar of 0.45 and 0.54 for predicting no change"}}, "known_limit": "Against measurements of liquid metals on crystals with a gap, this method's works of separation did worse than predicting no change. They are those of ideal, clean faces, and can be many times the measured ones, above all on diamond, SiC and nitrides.", "warnings": ["Nothing tests how far the two crystals would react in time, or whether this interface could be grown. Other faces, endings or oxygen contents can give very different values."], "substrate": {"formula": "BaBr2", "space_group": "Pnma", "lattice_lengths_A": [8.241, 4.939, 9.924], "face": "(100)", "cells_in_the_ending": 1, "outer_planes_before_relaxing": "Br, Br at 1.0 Å, Ba₂ at 1.8 Å, Br at 2.7 Å", "on_the_relaxed_bare_face": "each element's outermost atom lies at a depth of 0.0 Å for Br and 1.3 Å for Ba", "hse06_gap_eV": 5.19, "r2scan_rvv10_gap_without_spin_orbit_coupling_eV": 4.68, "spin_orbit_coupling_included": true, "bare_ionisation_energy_eV": 7.6, "bare_electron_affinity_eV": 2.41}, "film": {"formula": "Ta5Si3", "space_group": "I4/mcm", "lattice_lengths_A": [9.935, 9.935, 5.081], "face": "(211)", "cells_in_the_ending": 1, "outer_planes_before_relaxing": "TaSi, TaSi₂ at 0.7 Å, Ta₃ at 1.3 Å, Ta₃ at 2.0 Å (the cut goes through a plane of Ta₂Si₂, and leaves it partly filled, with TaSi)", "on_the_relaxed_bare_face": "each element's outermost atom lies at a depth of 0.0 Å for Si and 0.1 Å for Ta", "note": "The lattice lengths are the unstrained crystal's, and the bare levels the strained film's.", "bare_work_function_eV": 4.39}, "fit": "2 cells of Ta₅Si₃(211) on 3 of BaBr₂(100), with [01-1] along [011], in 147.0 Å² and 218 atoms; the film is strained by −0.4% and −1.5% in the plane and +1.0% along its normal", "values": {"electron_barrier_eV": 1.68, "hole_barrier_eV": 3.51, "work_of_separation_J_per_m2": 0.68, "shortest_distance_across_A": 2.68, "interface_dipole_eV": 0.3}, "standard_errors": {}, "definitions": {"electron_barrier_eV": "The substrate's conduction edge less the Fermi level.", "hole_barrier_eV": "The Fermi level less the substrate's valence edge.", "work_of_separation_J_per_m2": "The energy to part the interface into two relaxed slabs, with the film still strained.", "shortest_distance_across_A": "The shortest distance between an atom of the substrate and one of the film.", "interface_dipole_eV": "How far joining raises the film's levels against the substrate's, from where a common vacuum level puts them."}, "search": ["the learned potential PET-MAD, with D3's dispersion, relaxed 96 placings of 6 pairs of endings, and has a work of separation of 0.80 J/m² for this one", "BaBr₂ ends, before relaxing and in one cell of its face, in Br, Br at 1.0 Å, Ba₂ at 1.8 Å, Br at 2.7 Å", "Ta₅Si₃ ends, before relaxing and in one cell of its face, in TaSi, TaSi₂ at 0.7 Å, Ta₃ at 1.3 Å, Ta₃ at 2.0 Å (the cut goes through a plane of Ta₂Si₂, and leaves it partly filled, with TaSi)"], "other_endings": ["in the same DFT with Ta₅Si₃ ending in Ta₂Si₂, TaSi₂ at 0.8 Å, Ta₃ at 1.3 Å, Ta₃ at 2.1 Å, which ranks 0.06 J/m² behind: electron barrier 1.74 eV, hole barrier 3.45 eV, dipole +0.05 eV and work of separation 0.72 J/m², with a bare work function of 4.20 eV for Ta₅Si₃ and Ta–Br nearest across (its joined cell's furthest atom, of Br, moved 2.74 Å; less sure, for a rearranged joined cell)", "in the same DFT with BaBr₂ ending in Br, Br at 1.4 Å, Ba₂ at 2.3 Å, which ranks 0.08 J/m² behind: electron barrier 1.43 eV, hole barrier 3.76 eV, dipole +0.17 eV and work of separation 0.64 J/m², with a bare ionisation energy of 7.97 eV for BaBr₂ and Ta–Br nearest across (its joined cell's furthest atom, of Br, moved 2.76 Å; less sure, for a rearranged joined cell, a rearranged bare slab and the start of a reaction or of mixing)"], "bonding": "shortest distance across 2.68 Å (Ta–Br, the film's atom first); contacts within 1.17 times their covalent radii and 0.7 Å of both atoms' shortest: Ta–Br 6.1 per nm² at 2.68–2.96 Å, Si–Ba 2.7 per nm² at 3.34–3.75 Å, Ta–Ba 2.0 per nm² at 4.00–4.35 Å", "structure": {"cell_A": [[4.939, 9.924, 0.0], [-9.878, 9.924, 0.0], [0.0, 0.0, 48.0]], "symbols": "Br Br Ba Ba Br Br Br Br Ba Ba Br Br Br Br Ba Ba Br Br Br Br Ba Ba Br Br Br Br Ba Ba Br Br Br Br Ba Ba Br Br Br Br Ba Ba Br Br Br Br Ba Ba Br Br Br Br Ba Ba Br Br Br Br Ba Ba Br Br Br Br Ba Ba Br Br Br Br Ba Ba Br Br Br Br Ba Ba Br Br Br Br Ba Ba Br Br Br Br Ba Ba Br Br Si Ta Si Ta Si Ta Ta Ta Ta Ta Ta Ta Si Si Ta Si Si Ta Si Ta Si Ta Ta Ta Ta Ta Ta Ta Si Si Ta Si Si Ta Si Ta Si Ta Ta Ta Ta Ta Ta Ta Si Si Ta Si Si Ta Si Ta Si Ta Ta Ta Ta Ta Ta Ta Si Si Ta Si Si Ta Si Ta Si Ta Ta Ta Ta Ta Ta Ta Si Si Ta Si Si Ta Si Ta Si Ta Ta Ta Ta Ta Ta Ta Si Si Ta Si Si Ta Si Ta Si Ta Ta Ta Ta Ta Ta Ta Si Si Ta Si Si Ta Si Ta Si Ta Ta Ta Ta Ta Ta Ta Si Si Ta Si", "substrate_atoms": 90, "positions_from_the_learned_potential_A": [[-3.71, 13.08, 6.94], [-8.65, 9.14, 7.2], [-3.7, 16.11, 8.56], [-1.24, 11.2, 8.25], [-1.23, 14.31, 9.38], [-6.17, 8.25, 10.14], [-3.71, 11.57, 10.72], [-3.7, 15.6, 11.74], [-8.64, 8.75, 12.57], [-1.23, 13.71, 12.59], [-1.23, 10.62, 13.46], [-6.17, 6.66, 14.41], [-3.7, 13.19, 14.87], [-8.64, 9.23, 15.83], [-3.7, 16.06, 16.69], [-1.23, 11.1, 16.71], [-1.23, 14.19, 17.58], [-6.17, 8.23, 18.53], [-3.7, 11.62, 18.99], [-3.7, 15.58, 19.95], [-8.64, 8.75, 20.81], [-1.23, 13.71, 20.83], [-1.16, 10.61, 21.91], [-6.05, 6.68, 22.5], [-3.83, 13.22, 22.98], [-8.81, 9.36, 24.21], [-3.51, 16.18, 24.57], [-1.19, 10.65, 25.24], [-1.57, 13.82, 25.55], [-6.21, 7.81, 26.22], [1.23, 3.16, 6.94], [1.23, 9.14, 7.2], [1.24, 6.18, 8.56], [-6.18, 11.2, 8.25], [-6.17, 14.31, 9.38], [3.71, 8.25, 10.14], [-8.64, 11.57, 10.72], [1.23, 5.67, 11.74], [1.23, 8.75, 12.57], [-6.17, 13.71, 12.59], [-6.17, 10.62, 13.46], [-6.17, 16.58, 14.41], [1.23, 3.27, 14.87], [1.23, 9.23, 15.83], [1.23, 6.14, 16.69], [-6.17, 11.1, 16.71], [-6.17, 14.19, 17.58], [3.7, 8.23, 18.53], [-8.64, 11.62, 18.99], [1.23, 5.65, 19.95], [1.23, 8.75, 20.81], [-6.17, 13.71, 20.83], [-6.23, 10.6, 21.81], [-6.23, 16.62, 22.66], [1.29, 3.3, 23.44], [1.46, 9.19, 24.36], [1.38, 6.14, 25.14], [-6.2, 11.05, 25.1], [-5.73, 14.51, 25.86], [3.71, 8.51, 27.66], [1.23, 13.08, 6.94], [-3.71, 9.14, 7.2], [-3.7, 6.18, 8.56], [-1.24, 1.28, 8.25], [-1.23, 4.38, 9.38], [-1.23, 8.25, 10.14], [1.23, 11.57, 10.72], [-3.7, 5.67, 11.74], [-3.7, 8.75, 12.57], [-1.23, 3.78, 12.59], [3.7, 10.62, 13.46], [-1.23, 6.66, 14.41], [1.23, 13.19, 14.87], [-3.7, 9.23, 15.83], [-3.7, 6.14, 16.69], [3.7, 11.1, 16.71], [-1.23, 4.27, 17.58], [-1.23, 8.23, 18.53], [1.23, 11.62, 18.99], [-3.7, 5.65, 19.95], [-3.7, 8.75, 20.81], [-1.23, 3.78, 20.83], [3.7, 10.63, 21.67], [-1.13, 6.58, 22.83], [1.36, 13.23, 23.26], [-3.73, 9.25, 24.11], [-3.88, 6.1, 25.02], [-1.25, 1.44, 24.78], [-1.17, 4.39, 25.99], [-1.43, 7.6, 26.5], [-2.12, 15.33, 41.06], [-4.37, 14.01, 40.89], [-6.55, 12.58, 40.54], [-1.71, 12.55, 40.45], [3.32, 7.76, 40.48], [-4.25, 16.6, 39.9], [-7.1, 15.16, 39.95], [-2.58, 9.81, 39.69], [0.9, 7.37, 39.26], [-4.43, 11.98, 39.09], [-7.32, 10.53, 39.04], [-2.45, 14.3, 38.68], [-4.97, 9.43, 38.87], [-5.07, 14.71, 38.35], [-7.14, 13.18, 37.87], [-2.04, 11.86, 37.92], [-3.7, 18.48, 37.87], [-6.09, 17.33, 37.8], [1.76, 5.82, 37.33], [-3.29, 16.05, 37.01], [-5.78, 11.1, 37.01], [-3.44, 10.05, 36.66], [1.12, 8.58, 36.63], [-4.24, 13.14, 36.39], [-0.74, 10.74, 35.94], [-6.08, 15.32, 35.72], [-1.56, 13.83, 35.7], [-4.13, 17.75, 35.34], [-6.6, 12.78, 35.34], [3.15, 8.11, 35.05], [1.08, 6.59, 34.54], [-3.73, 15.28, 34.52], [-2.92, 11.97, 34.47], [-5.26, 10.74, 34.45], [0.08, 9.21, 33.94], [-2.51, 9.5, 33.64], [-7.45, 14.46, 33.65], [-5.09, 13.42, 33.27], [-0.57, 11.93, 33.27], [-5.91, 16.5, 33.04], [-2.41, 14.12, 32.6], [2.11, 8.74, 32.36], [-3.21, 17.2, 32.33], [-3.36, 11.21, 31.97], [1.59, 6.22, 31.99], [-5.94, 11.51, 31.64], [-0.55, 9.93, 31.23], [-5.4, 18.67, 31.14], [-4.6, 15.37, 31.05], [-6.91, 14.08, 31.1], [-1.59, 12.59, 30.63], [-4.21, 12.93, 30.27], [0.77, 7.88, 30.13], [3.13, 6.78, 29.96], [-2.23, 15.26, 29.89], [-5.06, 9.95, 29.73], [-4.05, 17.41, 29.3], [-6.97, 12.05, 29.0], [-2.37, 10.67, 29.11], [-4.95, 14.71, 28.48], [-0.03, 9.65, 28.62], [2.32, 4.69, 28.52], [-2.22, 13.25, 28.02], [-4.46, 11.83, 27.92], [0.35, 5.4, 41.06], [-1.9, 4.09, 40.89], [0.85, 12.58, 40.54], [0.76, 2.63, 40.45], [-4.09, 7.76, 40.48], [-1.78, 6.68, 39.9], [-4.63, 5.24, 39.95], [4.82, 9.81, 39.69], [-6.51, 7.37, 39.26], [-1.96, 2.06, 39.09], [0.09, 10.53, 39.04], [0.02, 4.38, 38.68], [2.44, 9.43, 38.87], [-2.6, 4.78, 38.35], [0.27, 13.18, 37.87], [0.43, 1.94, 37.92], [-1.23, 8.56, 37.87], [-3.62, 7.41, 37.8], [-5.64, 5.82, 37.33], [-0.82, 6.13, 37.01], [1.63, 11.1, 37.01], [3.97, 10.05, 36.66], [-6.29, 8.58, 36.63], [-1.77, 3.22, 36.39], [-8.15, 10.74, 35.94], [-3.61, 5.4, 35.72], [0.91, 3.91, 35.7], [-1.66, 7.83, 35.34], [0.8, 12.78, 35.34], [-4.25, 8.11, 35.05], [-6.33, 6.59, 34.54], [-1.26, 5.36, 34.52], [-0.45, 2.04, 34.47], [2.15, 10.74, 34.45], [-7.33, 9.21, 33.94], [-4.98, 19.42, 33.64], [-0.04, 14.46, 33.65], [-2.62, 3.5, 33.29], [-7.98, 11.92, 33.26], [-3.44, 6.58, 33.05], [0.06, 4.19, 32.59], [-5.29, 8.75, 32.35], [-0.74, 7.28, 32.33], [-0.89, 1.27, 31.98], [-5.81, 6.23, 31.98], [1.47, 11.52, 31.67], [-7.97, 9.92, 31.2], [-2.93, 8.78, 31.11], [-2.14, 5.48, 31.05], [0.51, 14.09, 31.13], [0.9, 2.61, 30.63], [-1.72, 3.03, 30.32], [-6.6, 7.88, 30.12], [-4.25, 6.82, 29.97], [0.22, 5.35, 29.91], [2.33, 9.94, 29.75], [-1.6, 7.57, 29.2], [0.43, 12.14, 29.04], [0.07, 0.71, 29.04], [-2.47, 4.75, 28.52], [-7.48, 9.56, 28.56], [-0.07, 14.71, 28.5], [0.18, 3.3, 28.09], [2.81, 11.88, 27.98]], "relaxed_positions_A": [[-3.71, 13.08, 6.94], [-8.65, 9.14, 7.2], [-3.7, 16.11, 8.56], [-1.24, 11.2, 8.25], [-1.23, 14.31, 9.38], [-6.17, 8.25, 10.14], [-3.71, 11.57, 10.72], [-3.7, 15.6, 11.74], [-8.64, 8.75, 12.57], [-1.23, 13.71, 12.59], [-1.23, 10.62, 13.46], [-6.17, 6.66, 14.41], [-3.7, 13.19, 14.87], [-8.64, 9.23, 15.83], [-3.7, 16.06, 16.69], [-1.23, 11.1, 16.71], [-1.23, 14.19, 17.58], [-6.17, 8.23, 18.53], [-3.7, 11.62, 18.99], [-3.7, 15.58, 19.95], [-8.64, 8.75, 20.81], [-1.23, 13.71, 20.83], [-1.16, 10.62, 21.84], [-6.11, 6.72, 22.43], [-3.78, 13.24, 22.92], [-8.83, 9.34, 24.17], [-3.5, 16.16, 24.64], [-1.23, 10.68, 25.26], [-1.44, 13.86, 25.48], [-6.16, 7.79, 26.16], [1.23, 3.16, 6.94], [1.23, 9.14, 7.2], [1.24, 6.18, 8.56], [-6.18, 11.2, 8.25], [-6.17, 14.31, 9.38], [3.71, 8.25, 10.14], [-8.64, 11.57, 10.72], [1.23, 5.67, 11.74], [1.23, 8.75, 12.57], [-6.17, 13.71, 12.59], [-6.17, 10.62, 13.46], [-6.17, 16.58, 14.41], [1.23, 3.27, 14.87], [1.23, 9.23, 15.83], [1.23, 6.14, 16.69], [-6.17, 11.1, 16.71], [-6.17, 14.19, 17.58], [3.7, 8.23, 18.53], [-8.64, 11.62, 18.99], [1.23, 5.65, 19.95], [1.23, 8.75, 20.81], [-6.17, 13.71, 20.83], [-6.24, 10.62, 21.78], [-6.22, 16.64, 22.61], [1.21, 3.34, 23.34], [1.42, 9.2, 24.32], [1.32, 6.14, 25.2], [-6.24, 11.03, 25.18], [-5.81, 14.5, 25.73], [3.73, 8.5, 27.63], [1.23, 13.08, 6.94], [-3.71, 9.14, 7.2], [-3.7, 6.18, 8.56], [-1.24, 1.28, 8.25], [-1.23, 4.38, 9.38], [-1.23, 8.25, 10.14], [1.23, 11.57, 10.72], [-3.7, 5.67, 11.74], [-3.7, 8.75, 12.57], [-1.23, 3.78, 12.59], [3.7, 10.62, 13.46], [-1.23, 6.66, 14.41], [1.23, 13.19, 14.87], [-3.7, 9.23, 15.83], [-3.7, 6.14, 16.69], [3.7, 11.1, 16.71], [-1.23, 4.27, 17.58], [-1.23, 8.23, 18.53], [1.23, 11.62, 18.99], [-3.7, 5.65, 19.95], [-3.7, 8.75, 20.81], [-1.23, 3.78, 20.83], [3.69, 10.63, 21.63], [-1.17, 6.66, 22.71], [1.36, 13.22, 23.14], [-3.75, 9.31, 24.03], [-3.85, 6.14, 24.88], [-1.26, 1.43, 24.8], [-1.25, 4.4, 25.96], [-1.5, 7.65, 26.42], [-2.12, 15.3, 41.06], [-4.37, 13.99, 40.9], [-6.55, 12.55, 40.55], [-1.71, 12.53, 40.45], [3.32, 7.74, 40.49], [-4.25, 16.58, 39.91], [-7.1, 15.14, 39.96], [-2.58, 9.79, 39.7], [0.9, 7.34, 39.26], [-4.43, 11.96, 39.09], [-7.32, 10.5, 39.05], [-2.45, 14.28, 38.69], [-4.97, 9.41, 38.88], [-5.07, 14.68, 38.35], [-7.14, 13.15, 37.88], [-2.04, 11.84, 37.93], [-3.7, 18.46, 37.87], [-6.09, 17.3, 37.81], [1.77, 5.8, 37.34], [-3.29, 16.03, 37.02], [-5.78, 11.08, 37.02], [-3.44, 10.02, 36.66], [1.12, 8.56, 36.63], [-4.24, 13.11, 36.4], [-0.74, 10.72, 35.94], [-6.08, 15.3, 35.73], [-1.56, 13.81, 35.71], [-4.13, 17.73, 35.35], [-6.6, 12.76, 35.35], [3.15, 8.08, 35.06], [1.08, 6.56, 34.55], [-3.73, 15.25, 34.53], [-2.92, 11.94, 34.47], [-5.26, 10.72, 34.45], [0.08, 9.19, 33.95], [-2.51, 9.47, 33.65], [-7.45, 14.44, 33.66], [-5.09, 13.39, 33.28], [-0.57, 11.92, 33.26], [-5.92, 16.48, 33.03], [-2.41, 14.09, 32.59], [2.11, 8.73, 32.35], [-3.22, 17.2, 32.32], [-3.34, 11.19, 31.95], [1.6, 6.19, 31.98], [-5.94, 11.48, 31.64], [-0.54, 9.9, 31.22], [-5.39, 18.61, 31.17], [-4.58, 15.36, 31.06], [-6.89, 14.07, 31.09], [-1.57, 12.59, 30.59], [-4.2, 12.94, 30.27], [0.76, 7.87, 30.09], [3.12, 6.75, 29.94], [-2.25, 15.28, 29.87], [-5.05, 9.93, 29.74], [-4.04, 17.45, 29.29], [-6.93, 12.05, 29.0], [-2.37, 10.67, 29.1], [-5.01, 14.65, 28.48], [-0.05, 9.62, 28.6], [2.28, 4.66, 28.5], [-2.28, 13.28, 27.97], [-4.45, 11.83, 27.92], [0.35, 5.38, 41.06], [-1.9, 4.06, 40.9], [0.86, 12.55, 40.55], [0.76, 2.6, 40.45], [-4.09, 7.74, 40.49], [-1.78, 6.65, 39.91], [-4.63, 5.21, 39.96], [4.82, 9.79, 39.7], [-6.5, 7.34, 39.26], [-1.96, 2.03, 39.09], [0.09, 10.5, 39.05], [0.02, 4.36, 38.69], [2.44, 9.41, 38.88], [-2.6, 4.76, 38.35], [0.27, 13.15, 37.88], [0.43, 1.92, 37.93], [-1.23, 8.53, 37.87], [-3.62, 7.38, 37.81], [-5.64, 5.8, 37.34], [-0.82, 6.1, 37.02], [1.63, 11.08, 37.02], [3.97, 10.02, 36.66], [-6.29, 8.56, 36.63], [-1.77, 3.19, 36.4], [-8.15, 10.72, 35.94], [-3.61, 5.37, 35.73], [0.91, 3.88, 35.71], [-1.66, 7.8, 35.35], [0.81, 12.76, 35.35], [-4.25, 8.08, 35.06], [-6.33, 6.56, 34.55], [-1.26, 5.33, 34.53], [-0.45, 2.02, 34.47], [2.15, 10.72, 34.45], [-7.33, 9.19, 33.95], [-4.98, 19.4, 33.65], [-0.04, 14.44, 33.66], [-2.61, 3.47, 33.29], [-7.97, 11.9, 33.25], [-3.45, 6.56, 33.04], [0.06, 4.15, 32.58], [-5.3, 8.72, 32.36], [-0.74, 7.27, 32.34], [-0.88, 1.25, 31.96], [-5.82, 6.2, 31.97], [1.47, 11.49, 31.65], [-7.95, 9.88, 31.19], [-2.92, 8.71, 31.13], [-2.12, 5.45, 31.09], [0.54, 14.07, 31.12], [0.91, 2.59, 30.6], [-1.7, 3.02, 30.29], [-6.58, 7.87, 30.08], [-4.26, 6.75, 29.95], [0.19, 5.35, 29.91], [2.35, 9.9, 29.73], [-1.62, 7.56, 29.17], [0.48, 12.09, 29.01], [0.1, 0.69, 29.02], [-2.49, 4.78, 28.52], [-7.45, 9.55, 28.53], [-0.1, 14.65, 28.51], [0.15, 3.3, 28.05], [2.83, 11.88, 27.99]], "largest_force_eV_per_A": 0.01}, "run_times": ["structure search with the learned potential PET-MAD and D3 (218 atoms): 658 s on 16 vCPUs (AMD EPYC).", "r²SCAN+rVV10 potentials and edges of a bulk crystal in our DFT code (12 atoms): 6 s on 16 vCPUs (AMD EPYC).", "HSE06 band edges of a bulk crystal in our DFT code (12 atoms): 11 s on 16 vCPUs (Intel Xeon).", "r²SCAN+rVV10 relaxation of a slab in our DFT code, 7 runs (90 to 218 atoms): 23 to 1,813 s each on 16 vCPUs (AMD EPYC, Intel Xeon).", "r²SCAN+rVV10 single point of a slab in our DFT code, 3 runs (218 atoms): 527 to 894 s each on 60 vCPUs (Intel Xeon).", "r²SCAN+rVV10 single point of a slab in our DFT code, 4 runs (90 to 128 atoms): 85 to 402 s each on 16 vCPUs (AMD EPYC, Intel Xeon)."]}